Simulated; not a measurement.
{"series": "On MgF₂(110), one Mg atom takes one NMe₃ after another", "what_changes": "their number", "about": "These values are gathered from the members' own records, and the series may have further members that aren't given here. A pair of members is compared in the methods that have both. The methods disagree on it if two put it in opposite orders, each by more than any stated margin, and it's otherwise too close to tell if one is within that margin. Signs are counted likewise. A percentage is null where the mean size is within the margin. Agreement between methods doesn't show that they're right.", "quantities": [{"quantity": "the energy of the whole removal from this site, in eV", "methods_and_checks": ["A model of a step in thermal atomic layer etching. Materials and reagents are varied systematically, so this pair needn't be a known or workable etch. Each value is the energy of its equation's right side less the left, so a large positive one is a very unfavourable step. What isn't in square brackets is a gas. Each gas is the one written molecule, though some would condense or form dimers, as those of Al and Ga do strongly. Plane-wave PAW DFT, with no zero-point terms. Learned potentials proposed the structures, r²SCAN+rVV10 converged them, and any other method is a single point on those. RPBE has no dispersion term, so can put a state that dispersion binds, as it does a large adsorbed molecule, far too high. This sort of step hasn't been checked against measurements on surfaces. With two or more ligands on the atom, one search alone can miss a far lower form. "], "members": [{"member": "1", "note": "[surface] + NMe₃ → [vacancy] + MgF₂(NMe₃). In r²SCAN+rVV10 the vacancy can heal by 1.0 eV.", "r²SCAN+rVV10": 4.83, "HSE06-D3(BJ)": 4.62, "rev-vdW-DF2": 4.19, "RPBE": 3.38, "ωB97M-V": 4.62}, {"member": "2", "note": "[surface] + 2 NMe₃ → [vacancy] + MgF₂(NMe₃)₂. In r²SCAN+rVV10 the vacancy can heal by 1.0 eV.", "r²SCAN+rVV10": 3.63, "HSE06-D3(BJ)": 3.5, "rev-vdW-DF2": 3.14, "RPBE": 2.72, "ωB97M-V": 3.46}], "agreement": {"margin": 0.03, "all methods but RPBE": {"on_each_member's_sign": {"agree": 2, "disagree": 0}, "on_each_pair's_order": {"agree": 1, "disagree": 0}}, "all methods": {"on_each_member's_sign": {"agree": 2, "disagree": 0}, "on_each_pair's_order": {"agree": 1, "disagree": 0}}, "HSE06-D3(BJ) against r²SCAN+rVV10": {"on_each_member's_sign": {"agree": 2, "disagree": 0}, "on_each_pair's_order": {"agree": 1, "disagree": 0}, "mean_difference": -0.17, "mean_absolute_difference_as_percent_of_the_mean_size": 4.0, "mean_absolute_difference_in_changes_between_members_as_percent_of_their_mean_size": 6.7}, "rev-vdW-DF2 against r²SCAN+rVV10": {"on_each_member's_sign": {"agree": 2, "disagree": 0}, "on_each_pair's_order": {"agree": 1, "disagree": 0}, "mean_difference": -0.565, "mean_absolute_difference_as_percent_of_the_mean_size": 13.4, "mean_absolute_difference_in_changes_between_members_as_percent_of_their_mean_size": 12.5}, "ωB97M-V against r²SCAN+rVV10": {"on_each_member's_sign": {"agree": 2, "disagree": 0}, "on_each_pair's_order": {"agree": 1, "disagree": 0}, "mean_difference": -0.19, "mean_absolute_difference_as_percent_of_the_mean_size": 4.5, "mean_absolute_difference_in_changes_between_members_as_percent_of_their_mean_size": 3.3}, "RPBE against r²SCAN+rVV10": {"on_each_member's_sign": {"agree": 2, "disagree": 0}, "on_each_pair's_order": {"agree": 1, "disagree": 0}, "mean_difference": -1.18, "mean_absolute_difference_as_percent_of_the_mean_size": 27.9, "mean_absolute_difference_in_changes_between_members_as_percent_of_their_mean_size": 45.0}}}, {"quantity": "the energy of the whole removal from the bulk crystal, in eV", "methods_and_checks": ["A model of a step in thermal atomic layer etching. Materials and reagents are varied systematically, so this pair needn't be a known or workable etch. Each value is the energy of its equation's right side less the left, so a large positive one is a very unfavourable step. What isn't in square brackets is a gas. Each gas is the one written molecule, though some would condense or form dimers, as those of Al and Ga do strongly. Plane-wave PAW DFT, with no zero-point terms. Learned potentials proposed the structures, r²SCAN+rVV10 converged them, and any other method is a single point on those. RPBE has no dispersion term, so can put a state that dispersion binds, as it does a large adsorbed molecule, far too high. This sort of step hasn't been checked against measurements on surfaces. With two or more ligands on the atom, one search alone can miss a far lower form. "], "members": [{"member": "1", "note": "[Mg's share of the crystal] + NMe₃ → MgF₂(NMe₃).", "r²SCAN+rVV10": 3.0, "HSE06-D3(BJ)": 2.91, "rev-vdW-DF2": 2.59, "RPBE": 2.05, "ωB97M-V": 2.85}, {"member": "2", "note": "[Mg's share of the crystal] + 2 NMe₃ → MgF₂(NMe₃)₂.", "r²SCAN+rVV10": 1.8, "HSE06-D3(BJ)": 1.78, "rev-vdW-DF2": 1.53, "RPBE": 1.39, "ωB97M-V": 1.69}], "agreement": {"margin": 0.03, "all methods but RPBE": {"on_each_member's_sign": {"agree": 2, "disagree": 0}, "on_each_pair's_order": {"agree": 1, "disagree": 0}}, "all methods": {"on_each_member's_sign": {"agree": 2, "disagree": 0}, "on_each_pair's_order": {"agree": 1, "disagree": 0}}, "HSE06-D3(BJ) against r²SCAN+rVV10": {"on_each_member's_sign": {"agree": 2, "disagree": 0}, "on_each_pair's_order": {"agree": 1, "disagree": 0}, "mean_difference": -0.055, "mean_absolute_difference_as_percent_of_the_mean_size": 2.3, "mean_absolute_difference_in_changes_between_members_as_percent_of_their_mean_size": 5.8}, "rev-vdW-DF2 against r²SCAN+rVV10": {"on_each_member's_sign": {"agree": 2, "disagree": 0}, "on_each_pair's_order": {"agree": 1, "disagree": 0}, "mean_difference": -0.34, "mean_absolute_difference_as_percent_of_the_mean_size": 14.2, "mean_absolute_difference_in_changes_between_members_as_percent_of_their_mean_size": 11.7}, "ωB97M-V against r²SCAN+rVV10": {"on_each_member's_sign": {"agree": 2, "disagree": 0}, "on_each_pair's_order": {"agree": 1, "disagree": 0}, "mean_difference": -0.13, "mean_absolute_difference_as_percent_of_the_mean_size": 5.4, "mean_absolute_difference_in_changes_between_members_as_percent_of_their_mean_size": 3.3}, "RPBE against r²SCAN+rVV10": {"on_each_member's_sign": {"agree": 2, "disagree": 0}, "on_each_pair's_order": {"agree": 1, "disagree": 0}, "mean_difference": -0.68, "mean_absolute_difference_as_percent_of_the_mean_size": 28.3, "mean_absolute_difference_in_changes_between_members_as_percent_of_their_mean_size": 45.0}}}]}